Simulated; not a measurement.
{"formula": "LaPd7O12", "space_group": "Im-3", "property": "magnetic ground state among collinear orders", "method": {"name": "r²SCAN", "program": "dft", "known_error": "On oxides and halides that come out as metals without a U in our tests, it told rightly whether a magnet has a net moment or is an antiferromagnet in 25 of 44, and gave moments to 32 of 38 that have no magnetic order. Its competing phases and elements may have used any of our builds. Put on one zero, their energies agreed within 0.13 meV per atom in nine of ten, but about one magnetic run in fifty ended in another state."}, "notes": ["The moments are spins alone, and a site's is that within a sphere whose radius is about 0.4 of its atom's shortest bond.", "A label such as Pd2 counts that element's sites, in the structure's order.", "The polarisation is averaged over about 0.1 eV.", "Without a U, r²SCAN can turn an insulating oxide or halide with moments into a metal.", "r²SCAN can give a metal moments that are too large, or that the real one lacks, and can choose the wrong order."], "caution": "Some of these results are doubtful; see the notes after them.", "values": {"magnetic_order": "ferromagnetic", "kind_of_order_is_decided_in_this_method": false, "net_moment_μB_per_formula_unit": 1.02, "magnetisation_T": 0.053, "site_moments_μB": {"Pd2": 0.15}, "spin_polarisation_at_fermi_level_percent": 46, "list_of_orders": [{"order": "parallel spins", "energy_meV_per_magnetic_atom": 0}, {"order": "no moments", "energy_meV_per_magnetic_atom": 2.0}]}, "structure": {"cell": {"a": 7.651}, "sites": [["La", "2a", 0, 0, 0], ["Pd", "6b", 0, 0.5, 0.5], ["Pd", "8c", 0.25, 0.25, 0.25], ["O", "24g", 0, 0.1675, 0.2996]], "relaxed_in": "r²SCAN", "starting_structure": "a guess, made by putting other elements into another crystal's structure, and relaxing or resizing it with learned potentials"}, "ground_state": {"method": "r²SCAN", "program": "dft", "energy_above_hull_meV_per_atom": 6}, "notes_on_the_results": {"notes": ["By their coarse meshes of k-points, the list's energies can be several meV off.", "The magnetic order is undecided, since the lowest states are too close to rank with confidence. One of them has no moments, and the values are for another.", "This is the lowest state found from 13 collinear starts. The list's distances and energies, per magnetic atom, are from rougher runs with fewer k-points, on the structure relaxed from parallel spins. With the full k-points, and relaxed only where that promised a gain, the best other state lies 3.4 meV per magnetic atom higher. The atoms that count as magnetic here are 4/7 of the Pd.", "The Pd ions lie on a symmetry axis and, by a rough count from the net moment, may have their d level partly filled. Uniform strains that split it led to no clearly lower state, but no run started from a Jahn–Teller distortion that alternates from ion to ion. So r²SCAN could have missed a gap that needs such a distortion, or an order of the orbitals or charges."]}}